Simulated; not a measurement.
{"material": "Fd-3m CoAl₂O₄(100) on Fd-3m Ge(100)", "family": "junctions of semiconductors and insulators", "design": {"substrate": "Ge", "film": "CoAl2O4", "fit": 1}, "method": "One abrupt interface between two stoichiometric slabs in vacuum, at 0 K, with the film strained to the substrate. Indices are on the axes of each space group's standard setting. Each crystal was relaxed beforehand in r²SCAN+rVV10 in VASP. The learned potential PET-MAD ranked its faces and endings, and with D3 chose the arrangement, and but for magnetic metals and some other magnets set the film's thinning and inner displacements and each slab's far face, which DFT holds as they are. r²SCAN+rVV10 in our DFT code (PAW, 480 eV, dipole correction) relaxed up to 6 Å on each side of the interface, and the same atoms of each slab alone, for up to three pairs of endings. The values are those of the pair with the highest work of separation less the cost of its two cuts, which is the potential's less what the bare slabs gain in DFT. Band edges are those of the unstrained bulk crystals in HSE06, plus any spin–orbit shift from r²SCAN in VASP, lined up by the atoms' potentials in each slab's middle, and followed to the interface along any field there.", "check_against_measurements": {"summary": "The valence offsets were compared with published measurements on 103 pairs, whatever face was measured, and the conduction offsets on 40, many of them derived from measured gaps. They were 0.91 and 0.93 eV off (root mean square). Half of the valence offsets were within 0.38 eV, but 19 missed by over 1 eV, and the worst by 3.9 eV. Sorted afterwards, those with a face that is said to be made neutral by a partly filled plane, or with a warning of a field, did no better than predicting no change, and those with a gap of over 6 eV were about 1.2 eV off. The work and the dipole are unchecked. About a fifth of the library was added after this comparison: most of its magnets, ordered alloys and semimetals, every crystal of over 24 atoms, and those with Pr, Nd or a noble gas.", "properties": {"valence offset": {"bar": "missed, with a mean error in a change of 0.92 eV, against a bar of 0.35 and 1.76 for predicting no change", "least_change_taken_as_resolved": "0.95 eV"}, "conduction offset": {"bar": "missed, with a mean error in a change of 0.70 eV, against a bar of 0.35 and 1.42 for predicting no change", "least_change_taken_as_resolved": "0.95 eV"}}}, "known_limit": "Our DFT code often warns that a k-mesh, which is shifted off Γ, lacks the crystal's symmetry. For 107 bulk crystals with that warning, the HSE06 gaps were within 0.1 eV of VASP's. Its effect on the slabs is untested.", "warnings": ["HSE06 can miss a magnet's gap by over 1 eV. It makes those of iron(III)'s and chromium(III)'s oxides too wide, and those of manganese(II)'s compounds too narrow.", "Nothing tests how far the two crystals would react in time, or whether this interface could be grown. Other faces, endings or oxygen contents can give very different values."], "caution": "Some of these results are doubtful; see the notes after them.", "substrate": {"formula": "Ge", "space_group": "Fd-3m", "lattice_lengths_A": [5.658, 5.658, 5.658], "face": "(100)", "cells_in_the_ending": 1, "outer_planes_before_relaxing": "Ge, Ge at 1.4 Å, Ge at 2.8 Å", "hse06_gap_eV": 0.67, "r2scan_rvv10_gap_without_spin_orbit_coupling_eV": 0.44, "spin_orbit_coupling_included": true, "bare_ionisation_energy_eV": 4.52, "bare_electron_affinity_eV": 3.85}, "film": {"formula": "CoAl2O4", "space_group": "Fd-3m", "lattice_lengths_A": [8.068, 8.068, 8.068], "face": "(100)", "cells_in_the_ending": 1, "outer_planes_before_relaxing": "AlO₂, Co at 1.1 Å, Al₂O₄ at 2.1 Å (the cut goes through a plane of Al₂O₄, and leaves it partly filled, with AlO₂)", "on_the_relaxed_bare_face": "each element's outermost atom lies at a depth of 0.0 Å for O, 0.7 Å for Al and 1.1 Å for Co", "space_group_note": "The group is that without the spins. The cell was relaxed in a magnetic order of lower symmetry.", "note": "The lattice lengths are the unstrained crystal's, and the bare levels the strained film's.", "hse06_gap_eV": 5.09, "r2scan_rvv10_gap_without_spin_orbit_coupling_eV": 2.26, "spin_orbit_coupling_included": false, "bare_ionisation_energy_eV": 7.94, "bare_electron_affinity_eV": 2.85}, "fit": "1 cell of CoAl₂O₄(100) on 2 of Ge(100), with [01-1] along [001], in 32.0 Å² and 99 atoms; the film is strained by −0.8% and −0.8% in the plane and +0.9% along its normal", "values": {"valence_offset_eV": -2.11, "conduction_offset_eV": 2.31, "work_of_separation_J_per_m2": 1.65, "shortest_distance_across_A": 1.85, "interface_dipole_eV": 1.31, "alignment": "straddling (type I), with the lower conduction edge in Ge and the higher valence edge in Ge"}, "standard_errors": {}, "definitions": {"valence_offset_eV": "The film's valence edge less the substrate's.", "conduction_offset_eV": "The film's conduction edge less the substrate's.", "work_of_separation_J_per_m2": "The energy to part the interface into two relaxed slabs, with the film still strained.", "shortest_distance_across_A": "The shortest distance between an atom of the substrate and one of the film.", "interface_dipole_eV": "How far joining raises the film's levels against the substrate's, from where a common vacuum level puts them."}, "search": ["the learned potential PET-MAD, with D3's dispersion, relaxed 30 placings of 2 pairs of endings, and has a work of separation of 1.74 J/m² for this one", "Ge ends, before relaxing and in one cell of its face, in Ge, Ge at 1.4 Å, Ge at 2.8 Å", "CoAl₂O₄ ends, before relaxing and in one cell of its face, in AlO₂, Co at 1.1 Å, Al₂O₄ at 2.1 Å (the cut goes through a plane of Al₂O₄, and leaves it partly filled, with AlO₂)", "the far face of Ge, away from the interface, is capped with hydrogen, which the count of atoms includes", "the potential has no spin, and was given Zn in place of Co"], "other_endings": ["in the same DFT with CoAl₂O₄ ending in another arrangement of the same planes, which ranks 0.24 J/m² behind: valence offset −3.94 eV, conduction offset +0.48 eV, dipole −0.52 eV and work of separation 1.42 J/m², with a bare ionisation energy of 7.94 eV for CoAl₂O₄ and O–Ge nearest across (its joined cell's furthest atom, of Ge, moved 0.80 Å; less sure, for a rearranged bare slab)"], "bonding": "shortest distance across 1.85 Å (O–Ge, the film's atom first); contacts within 1.17 times their covalent radii and 0.7 Å of both atoms' shortest: O–Ge 6.2 per nm² at 1.85–1.94 Å, Al–Ge 3.1 per nm² at 2.49 Å, Co–Ge 3.1 per nm² at 2.54 Å", "magnetism": ["bulk CoAl₂O₄ is antiferromagnetic, with 2.6 µB on Co, which came lowest from 2 collinear starts in VASP's r²SCAN before it was relaxed, by 16 meV for each magnetic atom; longer and non-collinear orders weren't tried, and the real crystal's may differ", "in our DFT code's spheres, which differ from VASP's, its magnetic atoms nearest the interface have 2.3 µB on Co, against 2.4 µB on Co at the bare face; inside the slab they have 2.4 µB on Co", "CoAl₂O₄'s cells are counted as magnetic ones, and its slab's moments needn't cancel", "with spins started as in the bulk, the joined cell has 3.0 µB, and its parts 3.0"], "moments_of_the_structures_atoms_bohr_magnetons": [0.0, 0.0, 0.0, 0.0, 0.0, 0.0, 0.0, 0.0, 0.0, 0.0, 0.0, 0.0, 0.0, 0.01, 0.01, -0.0, 0.0, 0.0, 0.0, 0.0, 0.0, 0.0, 0.0, 0.0, 0.0, 0.0, 0.0, 0.0, 0.0, 0.0, 0.0, 0.0, 0.01, 0.02, 0.0, 0.0, 0.11, 0.0, 0.05, 2.39, -0.05, -0.06, -0.0, -0.0, 0.04, 0.05, -2.42, 0.06, 0.05, -0.0, -0.0, -0.06, -0.06, 2.41, -0.06, -0.06, 0.0, 0.0, 0.06, 0.06, -2.42, 0.06, 0.06, 0.0, 0.0, -0.06, -0.06, 2.42, -0.06, -0.06, -0.0, -0.0, 0.06, 0.06, -2.42, 0.06, 0.06, 0.0, 0.0, -0.06, -0.06, 2.43, -0.05, -0.05, 0.0, 0.0, 0.06, 0.06, -2.38, 0.07, 0.06, 0.0, -0.0, -0.04, -0.07, 2.32, 0.01, 0.0, 0.01], "structure": {"cell_A": [[4.001, 4.001, 0.0], [-4.001, 4.001, 0.0], [0.0, 0.0, 56.0]], "symbols": "Ge Ge Ge Ge Ge Ge Ge Ge Ge Ge Ge Ge Ge Ge Ge Ge H H Ge Ge Ge Ge Ge Ge Ge Ge Ge Ge Ge Ge Ge Ge Ge Ge H H O Al O Co O O Al Al O O Co O O Al Al O O Co O O Al Al O O Co O O Al Al O O Co O O Al Al O O Co O O Al Al O O Co O O Al Al O O Co O O Al Al O O Co O Al O", "substrate_atoms": 36, "positions_from_the_learned_potential_A": [[0.01, 2.01, 7.95], [0.0, 0.01, 9.33], [-2.0, 4.01, 10.74], [2.0, 2.0, 12.16], [-0.0, 2.0, 13.57], [-0.0, 4.0, 14.99], [2.0, 4.0, 16.4], [-2.0, 6.0, 17.82], [0.0, 2.0, 19.23], [0.0, 0.0, 20.65], [-2.0, 4.0, 22.06], [-2.0, 6.0, 23.48], [-0.0, 1.99, 24.85], [-3.94, 4.06, 26.32], [-1.99, 4.1, 27.89], [-1.27, 6.37, 29.26], [1.19, 2.02, 7.01], [-1.19, 2.01, 7.01], [0.01, 6.01, 7.95], [0.0, 4.01, 9.33], [2.0, 4.01, 10.74], [-2.0, 2.0, 12.16], [-0.0, 6.0, 13.57], [-0.0, 8.0, 14.99], [-2.0, 4.0, 16.4], [-2.0, 2.0, 17.82], [0.0, 6.0, 19.23], [-0.0, 4.0, 20.65], [2.0, 4.0, 22.06], [2.0, 6.0, 23.48], [-0.0, 5.99, 24.94], [-0.07, 3.91, 26.32], [1.99, 4.07, 27.61], [1.56, 5.95, 29.1], [1.19, 6.02, 7.01], [-1.19, 6.01, 7.01], [-0.71, 5.7, 48.99], [1.85, 2.14, 48.32], [0.24, 2.69, 48.46], [0.3, 4.71, 47.79], [1.55, 1.59, 46.64], [3.69, 3.99, 46.79], [-2.55, 3.75, 46.4], [-0.44, 1.87, 46.75], [1.62, 5.88, 46.64], [-0.66, 3.71, 46.37], [2.68, 2.85, 45.57], [-0.58, 1.85, 44.71], [-2.41, 3.58, 44.59], [-0.47, 3.73, 44.54], [1.56, 5.7, 44.57], [-0.34, 5.63, 44.43], [1.44, 3.83, 44.44], [0.5, 0.78, 43.52], [1.45, 5.61, 42.65], [-0.35, 3.84, 42.65], [1.55, 3.73, 42.52], [-0.45, 5.73, 42.52], [1.65, 1.84, 42.39], [3.45, 3.61, 42.39], [-1.45, 2.73, 41.5], [-0.57, 5.83, 40.61], [1.67, 3.63, 40.61], [3.55, 3.73, 40.48], [1.55, 1.73, 40.48], [-0.33, 1.63, 40.35], [-2.57, 3.83, 40.35], [0.55, 4.73, 39.47], [1.45, 1.61, 38.58], [3.65, 3.84, 38.57], [-2.45, 3.73, 38.45], [-0.45, 1.73, 38.45], [1.65, 5.84, 38.32], [-0.55, 3.61, 38.32], [2.55, 2.73, 37.43], [-0.57, 1.83, 36.54], [-2.34, 3.63, 36.54], [-0.45, 3.73, 36.41], [1.55, 5.73, 36.41], [-0.33, 5.63, 36.28], [1.43, 3.83, 36.28], [0.55, 0.73, 35.39], [1.45, 5.63, 34.5], [-0.35, 3.83, 34.51], [1.54, 3.74, 34.38], [-0.46, 5.72, 34.4], [1.65, 1.85, 34.25], [3.43, 3.61, 34.26], [-1.48, 2.79, 33.35], [-0.55, 5.8, 32.45], [1.64, 3.64, 32.49], [3.59, 3.68, 32.37], [1.55, 1.7, 32.35], [-0.4, 1.61, 32.17], [-2.61, 3.89, 32.3], [0.83, 4.98, 31.34], [3.42, 3.69, 30.44], [-0.34, 1.44, 30.37], [1.35, 1.99, 30.41]], "relaxed_positions_A": [[0.01, 2.01, 7.95], [0.0, 0.01, 9.33], [-2.0, 4.01, 10.74], [2.0, 2.0, 12.16], [0.0, 2.0, 13.57], [0.0, 4.0, 14.99], [2.0, 4.0, 16.4], [-2.0, 6.0, 17.82], [0.0, 2.0, 19.23], [0.0, 0.0, 20.65], [-2.0, 4.0, 22.06], [-2.0, 6.0, 23.48], [0.01, 2.0, 24.84], [-3.92, 4.08, 26.32], [-1.95, 4.1, 27.89], [-1.31, 6.37, 29.22], [1.19, 2.02, 7.01], [-1.19, 2.01, 7.01], [0.01, 6.01, 7.95], [0.0, 4.01, 9.33], [2.0, 4.01, 10.74], [-2.0, 2.0, 12.16], [0.0, 6.0, 13.57], [0.0, 8.0, 14.99], [-2.0, 4.0, 16.4], [-2.0, 2.0, 17.82], [0.0, 6.0, 19.23], [0.0, 4.0, 20.65], [2.0, 4.0, 22.06], [2.0, 6.0, 23.48], [0.01, 6.0, 24.94], [-0.05, 3.93, 26.32], [2.02, 4.11, 27.61], [1.53, 6.0, 29.12], [1.19, 6.02, 7.01], [-1.19, 6.01, 7.01], [-0.71, 5.7, 49.0], [1.84, 2.13, 48.33], [0.24, 2.68, 48.46], [0.3, 4.7, 47.8], [1.54, 1.59, 46.64], [3.69, 3.99, 46.8], [-2.55, 3.74, 46.41], [-0.44, 1.86, 46.76], [1.62, 5.87, 46.64], [-0.66, 3.7, 46.38], [2.68, 2.85, 45.58], [-0.58, 1.84, 44.72], [-2.41, 3.58, 44.6], [-0.47, 3.72, 44.55], [1.55, 5.69, 44.57], [-0.34, 5.63, 44.44], [1.44, 3.82, 44.45], [0.5, 0.77, 43.53], [1.45, 5.61, 42.66], [-0.36, 3.84, 42.66], [1.55, 3.72, 42.53], [-0.45, 5.72, 42.53], [1.65, 1.84, 42.4], [3.45, 3.6, 42.4], [-1.45, 2.72, 41.51], [-0.57, 5.82, 40.62], [1.66, 3.62, 40.62], [3.55, 3.72, 40.49], [1.55, 1.72, 40.49], [-0.34, 1.62, 40.36], [-2.57, 3.82, 40.36], [0.55, 4.72, 39.47], [1.45, 1.6, 38.58], [3.65, 3.84, 38.58], [-2.45, 3.72, 38.46], [-0.45, 1.72, 38.46], [1.65, 5.84, 38.33], [-0.55, 3.6, 38.33], [2.55, 2.72, 37.44], [-0.57, 1.82, 36.55], [-2.34, 3.62, 36.55], [-0.45, 3.72, 36.42], [1.55, 5.72, 36.42], [-0.34, 5.62, 36.29], [1.43, 3.82, 36.29], [0.55, 0.72, 35.38], [1.44, 5.62, 34.51], [-0.35, 3.83, 34.51], [1.54, 3.73, 34.38], [-0.45, 5.71, 34.39], [1.66, 1.85, 34.24], [3.43, 3.59, 34.26], [-1.48, 2.76, 33.33], [-0.54, 5.79, 32.42], [1.63, 3.64, 32.49], [3.59, 3.67, 32.36], [1.54, 1.71, 32.33], [-0.39, 1.59, 32.18], [-2.6, 3.89, 32.3], [0.8, 4.93, 31.31], [3.39, 3.69, 30.45], [-0.38, 1.44, 30.37], [1.31, 2.0, 30.41]], "largest_force_eV_per_A": 0.046}, "notes_on_the_results": {"warnings": ["CoAl₂O₄'s bare levels, and so the dipole, are those of its partly filled plane, and may be far from a real surface's. So may the line-up, where the crystals hardly bond.", "The joined cell has rearranged, moving an atom of O in CoAl₂O₄ by 2.5 Å, and another search could end elsewhere.", "Alone, the slab of CoAl₂O₄ has rearranged, moving an atom of O by 1.2 Å. Its bare levels are that slab's, and the work is measured against it."]}, "run_times": ["structure search with the learned potential PET-MAD and D3 (99 atoms): 420 s on 16 vCPUs (AMD EPYC).", "r²SCAN+rVV10 potentials and edges of a bulk crystal in our DFT code, 2 runs (2 to 14 atoms): 3 to 10 s each on 16 vCPUs (AMD EPYC).", "HSE06 band edges of a bulk crystal in our DFT code, 2 runs (2 to 14 atoms): 4 to 35 s each on 16 vCPUs (AMD EPYC).", "r²SCAN+rVV10 relaxation of a slab in our DFT code, 5 runs (36 to 99 atoms): 46 to 988 s each on 16 vCPUs (AMD EPYC, Intel Xeon).", "r²SCAN+rVV10 single point of a slab in our DFT code, 5 runs (36 to 99 atoms): 23 to 642 s each on 16 vCPUs (AMD EPYC, Intel Xeon)."]}